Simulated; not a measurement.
{"formula": "Ba6Bi2Al12O27", "space_group": "R3", "property": "orbital make-up of the electronic states", "method": {"name": "r²SCAN, with Löwdin's projections of the states", "program": "our DFT code", "known_error": "In our tests on 61 crystals, our DFT code and VASP agreed within 0.05 eV on a centre and 1 point on a share nine times in ten, but another choice of orbitals often changes a share by 10 to 60% of itself, and typically moves a centre by 0.1 eV, or by 0.3 for an early metal's d and 0.7 for a metal's p."}, "notes": ["Our DFT code projects the states on free atoms' orbitals, made orthogonal by Löwdin's method, and our own script averages over energy, so counts and shares are approximate.", "A shell's centre is the mean energy of the middle 80% of its filled states, over all its element's atoms, and its marks are the means around their 10% and 90% points. Its count includes its share of the bonds, so a formally empty shell has one too.", "What a shell has below the lowest energy that is counted, as in the 2s bands of N, O and F, is left out, so its count can be short.", "Energies are from the valence-band top, and states are counted down to −12 eV, or −17 for Ba 5p and Bi 6s. A shell may have gaps between its marks, so its centre is a mean and needn't be a level. Weight in a distant band can pull a mark far out, and the centre too.", "The shares of the highest filled and the lowest empty state are means over any states that are degenerate with them. Those within 0.3 eV can differ, since a flatter band nearby can outweigh that state.", "The rest of the states lies in shells that aren't named, such as most elements' outer s, or in no orbital, as between the atoms. Most metals' empty p shells aren't projected on, so their neighbours' counts and shares take in part of that weight.", "The empty d shell of Ba is projected on for the shares, and not for the counts.", "The d shell of Ba is wide enough to take in part of the neighbours' states, so its weight in the filled states can be too high.", "These states are calculated without spin–orbit coupling, which would split Ba 5p and Bi 6p.", "The remaining notes are on the crystal's structure and ground state.", "With spin–orbit coupling a gap in r²SCAN is usually too narrow, so it needn't be nearer the real one than the gap without."], "caution": "The crystal's structure or ground state is in some doubt; see the notes after the results.", "values": {"filled_shells": {"Ba 5p": {"electrons_per_atom": 5.9, "centre_eV": -10.5, "lower_mark_eV": -10.7, "upper_mark_eV": -9.4}, "Bi 6s": {"electrons_per_atom": 1.7, "centre_eV": -8.1, "lower_mark_eV": -9.3, "upper_mark_eV": -1.0}, "Bi 6p": {"electrons_per_atom": 1.4, "centre_eV": -2.85, "lower_mark_eV": -4.0, "upper_mark_eV": -1.0}, "Al 3p": {"electrons_per_atom": 0.7, "centre_eV": -3.35, "lower_mark_eV": -5.5, "upper_mark_eV": -1.8}, "O 2p": {"electrons_per_atom": 5.3, "centre_eV": -2.26, "lower_mark_eV": -4.5, "upper_mark_eV": -0.9}}, "shares_within_0.3_eV_of_the_valence_band_top_percent": {"O 2p": 77, "Bi 6s": 11, "Bi 6p": 8, "Ba 5d": 1, "Al 3p": 1, "the rest": 2}, "shares_within_0.3_eV_of_the_conduction_band_bottom_percent": {"Bi 6p": 51, "O 2p": 18, "Al 3p": 6, "Ba 5d": 5, "the rest": 20}, "shares_of_the_highest_filled_state_percent": {"O 2p": 78, "Bi 6s": 11, "Bi 6p": 7, "Ba 5d": 2, "Al 3p": 1, "the rest": 2}, "shares_of_the_lowest_empty_state_percent": {"Bi 6p": 46, "O 2p": 16, "Al 3p": 6, "Ba 5d": 3, "the rest": 30}}, "structure": {"cell": {"a": 18.241, "c": 7.383}, "sites": [["Ba", "9b", 0.0808, 0.517, 0], ["Ba", "9b", 0.1878, 0.7721, 0.8231], ["Bi", "3a", 0, 0, 0.0215], ["Bi", "3a", 0, 0, 0.432], ["Al", "9b", 0.0163, 0.2772, 0.9434], ["Al", "9b", 0.0719, 0.682, 0.2079], ["Al", "9b", 0.0798, 0.885, 0.7808], ["Al", "9b", 0.1918, 0.0792, 0.7097], ["O", "9b", 0.015, 0.7242, 0.3131], ["O", "9b", 0.0243, 0.1422, 0.6389], ["O", "9b", 0.0551, 0.3754, 0.837], ["O", "9b", 0.0615, 0.592, 0.3146], ["O", "9b", 0.0816, 0.5127, 0.6184], ["O", "9b", 0.089, 0.0041, 0.2302], ["O", "9b", 0.137, 0.3969, 0.5049], ["O", "9b", 0.1441, 0.1211, 0.8584], ["O", "9b", 0.181, 0.7594, 0.2011]], "relaxed_in": "r²SCAN", "starting_structure": "a guess, made by putting other elements into another crystal's structure, and relaxing or resizing it with learned potentials"}, "ground_state": {"method": "r²SCAN", "program": "our DFT code", "energy_above_hull_meV_per_atom": 0, "magnetic_order": "none"}, "notes_on_the_results": {"notes": ["The highest energy at which Ba 5p holds most of the states is −10.29 eV, and the next band begins 0.90 eV above that.", "The remaining notes are on the crystal's structure and ground state.", "The ground state's band edges weren't searched for again with spin–orbit coupling, so its gap with that may be too wide.", "Without spin–orbit coupling, a wide gap in r²SCAN of an oxide of Bi is typically within about 10% of the measured edge of absorption."]}, "run_times": {"this_property": ["Our DFT code, r²SCAN single point with density of states, 2 runs (47 atoms, 4×4×4 k-mesh, 9×9×9 k-mesh for the density of states): 6.2 to 6.9 min each on 16 vCPUs (AMD EPYC).", "Of these, the runs added for the analysis of the shells (methods run: r²SCAN) used 1.8 vCPU-hours.", "Of these, the runs added for the analysis of the band edges (methods run: r²SCAN) used 98 vCPU-minutes.", "A calculation may also rest on runs that weren't added for it."]}}